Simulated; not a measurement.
{"series": "Diffusion of Si along grain boundaries of W (bcc)", "what_changes": "the boundary", "about": "These values are gathered from the members' own records, and the series may have further members that aren't given here. A pair of members is compared in the methods that have both. The methods disagree on it if two put it in opposite orders, each by more than any stated margin, and it's otherwise too close to tell if one is within that margin. Signs are counted likewise. A percentage is null where the mean size is within the margin. Agreement between methods doesn't show that they're right.", "quantities": [{"quantity": "activation energy in the easiest direction, in eV", "methods_and_checks": ["r²SCAN forms and saddles in the DFT code, from a learned potential's search, with the other methods as single points on those structures, scaled to their own lattices. They're at 0 K, with one defect in a small periodic cell. Each activation energy counts from the lowest state in its own cell, so a boundary that binds the mover can have a higher one than the crystal and still carry more. H, B, C, N and O were made to travel only as interstitials. This sort missed its lab check, of activation energies in metals. Differences between guests in one metal were off by 0.41 eV, or 148% of their measured size. Differences between metals' self-diffusion were off by 0.50 eV, or 54% of their measured size. Most guests' measurements are of the triple product, which includes segregation, and were compared with the route's top over the guest in the perfect crystal. The median of three of our higher-energy boundaries stood for a polycrystal. Each was taken in its easiest direction, though a real polycrystal needs the harder ones too."], "members": [{"member": "Σ3 (112)[1-10] symmetric tilt boundary", "r²SCAN": 4.81, "PBEsol": 4.63, "RPBE": 4.36}, {"member": "Σ3 (110) twist boundary", "r²SCAN": 4.51, "PBEsol": 4.41, "RPBE": 4.13}, {"member": "Σ5 (310)[001] symmetric tilt boundary", "r²SCAN": 2.7, "PBEsol": 2.31, "RPBE": 2.33}, {"member": "Σ13 (510)[001] symmetric tilt boundary", "r²SCAN": 3.67, "PBEsol": 3.49, "RPBE": 3.35}, {"member": "Σ7 (321)[-111] symmetric tilt boundary", "r²SCAN": 0.82, "PBEsol": 0.87, "RPBE": 0.73}, {"member": "Σ13 (431)[-111] symmetric tilt boundary", "r²SCAN": 1.58, "PBEsol": 1.63, "RPBE": 1.45}, {"member": "Σ11 (332)[1-10] symmetric tilt boundary", "r²SCAN": 2.87, "PBEsol": 2.7, "RPBE": 2.54}, {"member": "Σ3 (111)[1-10] symmetric tilt boundary", "r²SCAN": 2.43, "PBEsol": 2.34, "RPBE": 2.2}, {"member": "Σ11 (113)[1-10] symmetric tilt boundary", "r²SCAN": 1.94, "PBEsol": 1.89, "RPBE": 1.74}, {"member": "Σ9 (114)[1-10] symmetric tilt boundary", "r²SCAN": 2.11, "PBEsol": 2.07, "RPBE": 1.9}, {"member": "Σ19 (116)[1-10] symmetric tilt boundary", "r²SCAN": 1.63, "PBEsol": 1.6, "RPBE": 1.48}, {"member": "Σ17 (530)[001] symmetric tilt boundary", "note": "For Si as an interstitial, or on a site beside an interstitial W atom, at the boundary: at its highest point along [001] the two sides have sheared by 0.4 Å, which one defect couldn't do to a wide boundary, so that barrier may depend on the cell's width.", "r²SCAN": 2.19, "PBEsol": 2.05, "RPBE": 1.95}, {"member": "Σ5 (210)[001] symmetric tilt boundary", "r²SCAN": 3.53, "PBEsol": 3.41, "RPBE": 3.23}, {"member": "Σ9 (221)[1-10] symmetric tilt boundary", "note": "For Si in place of W, with one W vacancy, at the boundary: in this narrow cell it can travel through its periodic image, by a closed row of displaced atoms or by leaving a part of itself behind, which is no lone defect's route. Such forms, and the hops whose proposed paths do so, were set aside. For Si as an interstitial, or on a site beside an interstitial W atom, at the boundary: in this narrow cell it can travel through its periodic image, by a closed row of displaced atoms or by leaving a part of itself behind, which is no lone defect's route. Such forms, and the hops whose proposed paths do so, were set aside. ", "r²SCAN": 2.68, "PBEsol": 2.59, "RPBE": 2.47}, {"member": "Σ5 (001) twist boundary", "r²SCAN": 2.57, "PBEsol": 2.55, "RPBE": 2.34}], "agreement": {"margin": 0.05, "all methods": {"on_each_member's_sign": {"agree": 15, "disagree": 0}, "on_each_pair's_order": {"agree": 99, "disagree": 1, "too_close_to_tell": 5}}, "PBEsol against r²SCAN": {"on_each_member's_sign": {"agree": 15, "disagree": 0}, "on_each_pair's_order": {"agree": 99, "disagree": 1, "too_close_to_tell": 5}, "mean_difference": -0.1, "mean_absolute_difference_as_percent_of_the_mean_size": 4.2, "mean_absolute_difference_in_changes_between_members_as_percent_of_their_mean_size": 9.6}, "RPBE against r²SCAN": {"on_each_member's_sign": {"agree": 15, "disagree": 0}, "on_each_pair's_order": {"agree": 101, "disagree": 0, "too_close_to_tell": 4}, "mean_difference": -0.256, "mean_absolute_difference_as_percent_of_the_mean_size": 9.6, "mean_absolute_difference_in_changes_between_members_as_percent_of_their_mean_size": 9.4}}}, {"quantity": "segregation energy of the lowest state, in eV (negative where it's bound)", "methods_and_checks": ["r²SCAN forms and saddles in the DFT code, from a learned potential's search, with the other methods as single points on those structures, scaled to their own lattices. They're at 0 K, with one defect in a small periodic cell. Each activation energy counts from the lowest state in its own cell, so a boundary that binds the mover can have a higher one than the crystal and still carry more. H, B, C, N and O were made to travel only as interstitials. This sort missed its lab check, of activation energies in metals. Differences between guests in one metal were off by 0.41 eV, or 148% of their measured size. Differences between metals' self-diffusion were off by 0.50 eV, or 54% of their measured size. Most guests' measurements are of the triple product, which includes segregation, and were compared with the route's top over the guest in the perfect crystal. The median of three of our higher-energy boundaries stood for a polycrystal. Each was taken in its easiest direction, though a real polycrystal needs the harder ones too."], "members": [{"member": "Σ3 (112)[1-10] symmetric tilt boundary", "r²SCAN": -0.41, "PBEsol": -0.33, "RPBE": -0.36}, {"member": "Σ3 (110) twist boundary", "r²SCAN": -0.34, "PBEsol": -0.27, "RPBE": -0.31}, {"member": "Σ5 (310)[001] symmetric tilt boundary", "r²SCAN": -1.13, "PBEsol": -0.95, "RPBE": -1.05}, {"member": "Σ13 (510)[001] symmetric tilt boundary", "r²SCAN": -2.09, "PBEsol": -1.79, "RPBE": -1.89}, {"member": "Σ7 (321)[-111] symmetric tilt boundary", "r²SCAN": -1.31, "PBEsol": -1.21, "RPBE": -1.19}, {"member": "Σ13 (431)[-111] symmetric tilt boundary", "r²SCAN": -1.21, "PBEsol": -1.08, "RPBE": -1.08}, {"member": "Σ11 (332)[1-10] symmetric tilt boundary", "r²SCAN": -1.35, "PBEsol": -1.09, "RPBE": -1.16}, {"member": "Σ3 (111)[1-10] symmetric tilt boundary", "r²SCAN": -1.65, "PBEsol": -1.4, "RPBE": -1.43}, {"member": "Σ11 (113)[1-10] symmetric tilt boundary", "r²SCAN": -1.9, "PBEsol": -1.7, "RPBE": -1.7}, {"member": "Σ9 (114)[1-10] symmetric tilt boundary", "r²SCAN": -1.72, "PBEsol": -1.56, "RPBE": -1.53}, {"member": "Σ19 (116)[1-10] symmetric tilt boundary", "r²SCAN": -2.26, "PBEsol": -2.06, "RPBE": -2.05}, {"member": "Σ17 (530)[001] symmetric tilt boundary", "note": "For Si as an interstitial, or on a site beside an interstitial W atom, at the boundary: at its highest point along [001] the two sides have sheared by 0.4 Å, which one defect couldn't do to a wide boundary, so that barrier may depend on the cell's width.", "r²SCAN": -1.31, "PBEsol": -1.05, "RPBE": -1.17}, {"member": "Σ5 (210)[001] symmetric tilt boundary", "r²SCAN": -2.29, "PBEsol": -2.06, "RPBE": -2.14}, {"member": "Σ9 (221)[1-10] symmetric tilt boundary", "note": "For Si in place of W, with one W vacancy, at the boundary: in this narrow cell it can travel through its periodic image, by a closed row of displaced atoms or by leaving a part of itself behind, which is no lone defect's route. Such forms, and the hops whose proposed paths do so, were set aside. For Si as an interstitial, or on a site beside an interstitial W atom, at the boundary: in this narrow cell it can travel through its periodic image, by a closed row of displaced atoms or by leaving a part of itself behind, which is no lone defect's route. Such forms, and the hops whose proposed paths do so, were set aside. ", "r²SCAN": -2.1, "PBEsol": -1.96, "RPBE": -1.97}, {"member": "Σ5 (001) twist boundary", "r²SCAN": -1.63, "PBEsol": -1.41, "RPBE": -1.46}], "agreement": {"margin": 0.05, "all methods": {"on_each_member's_sign": {"agree": 15, "disagree": 0}, "on_each_pair's_order": {"agree": 95, "disagree": 0, "too_close_to_tell": 10}}, "PBEsol against r²SCAN": {"on_each_member's_sign": {"agree": 15, "disagree": 0}, "on_each_pair's_order": {"agree": 97, "disagree": 0, "too_close_to_tell": 8}, "mean_difference": 0.185, "mean_absolute_difference_as_percent_of_the_mean_size": 12.2, "mean_absolute_difference_in_changes_between_members_as_percent_of_their_mean_size": 12.2}, "RPBE against r²SCAN": {"on_each_member's_sign": {"agree": 15, "disagree": 0}, "on_each_pair's_order": {"agree": 97, "disagree": 0, "too_close_to_tell": 8}, "mean_difference": 0.147, "mean_absolute_difference_as_percent_of_the_mean_size": 9.7, "mean_absolute_difference_in_changes_between_members_as_percent_of_their_mean_size": 9.8}}}, {"quantity": "activation energy in the easiest direction less the perfect crystal's, in eV", "methods_and_checks": ["r²SCAN forms and saddles in the DFT code, from a learned potential's search, with the other methods as single points on those structures, scaled to their own lattices. They're at 0 K, with one defect in a small periodic cell. Each activation energy counts from the lowest state in its own cell, so a boundary that binds the mover can have a higher one than the crystal and still carry more. H, B, C, N and O were made to travel only as interstitials. This sort missed its lab check, of activation energies in metals. Differences between guests in one metal were off by 0.41 eV, or 148% of their measured size. Differences between metals' self-diffusion were off by 0.50 eV, or 54% of their measured size. Most guests' measurements are of the triple product, which includes segregation, and were compared with the route's top over the guest in the perfect crystal. The median of three of our higher-energy boundaries stood for a polycrystal. Each was taken in its easiest direction, though a real polycrystal needs the harder ones too."], "members": [{"member": "Σ3 (112)[1-10] symmetric tilt boundary", "r²SCAN": -0.44, "PBEsol": -0.34, "RPBE": -0.33}, {"member": "Σ3 (110) twist boundary", "r²SCAN": -0.74, "PBEsol": -0.57, "RPBE": -0.56}, {"member": "Σ5 (310)[001] symmetric tilt boundary", "r²SCAN": -2.55, "PBEsol": -2.66, "RPBE": -2.36}, {"member": "Σ13 (510)[001] symmetric tilt boundary", "r²SCAN": -1.59, "PBEsol": -1.49, "RPBE": -1.33}, {"member": "Σ7 (321)[-111] symmetric tilt boundary", "r²SCAN": -4.44, "PBEsol": -4.1, "RPBE": -3.95}, {"member": "Σ13 (431)[-111] symmetric tilt boundary", "r²SCAN": -3.67, "PBEsol": -3.35, "RPBE": -3.24}, {"member": "Σ11 (332)[1-10] symmetric tilt boundary", "r²SCAN": -2.38, "PBEsol": -2.27, "RPBE": -2.15}, {"member": "Σ3 (111)[1-10] symmetric tilt boundary", "r²SCAN": -2.83, "PBEsol": -2.64, "RPBE": -2.48}, {"member": "Σ11 (113)[1-10] symmetric tilt boundary", "r²SCAN": -3.31, "PBEsol": -3.09, "RPBE": -2.94}, {"member": "Σ9 (114)[1-10] symmetric tilt boundary", "r²SCAN": -3.15, "PBEsol": -2.91, "RPBE": -2.78}, {"member": "Σ19 (116)[1-10] symmetric tilt boundary", "r²SCAN": -3.62, "PBEsol": -3.38, "RPBE": -3.21}, {"member": "Σ17 (530)[001] symmetric tilt boundary", "note": "For Si as an interstitial, or on a site beside an interstitial W atom, at the boundary: at its highest point along [001] the two sides have sheared by 0.4 Å, which one defect couldn't do to a wide boundary, so that barrier may depend on the cell's width.", "r²SCAN": -3.06, "PBEsol": -2.93, "RPBE": -2.74}, {"member": "Σ5 (210)[001] symmetric tilt boundary", "r²SCAN": -1.72, "PBEsol": -1.57, "RPBE": -1.45}, {"member": "Σ9 (221)[1-10] symmetric tilt boundary", "note": "For Si in place of W, with one W vacancy, at the boundary: in this narrow cell it can travel through its periodic image, by a closed row of displaced atoms or by leaving a part of itself behind, which is no lone defect's route. Such forms, and the hops whose proposed paths do so, were set aside. For Si as an interstitial, or on a site beside an interstitial W atom, at the boundary: in this narrow cell it can travel through its periodic image, by a closed row of displaced atoms or by leaving a part of itself behind, which is no lone defect's route. Such forms, and the hops whose proposed paths do so, were set aside. ", "r²SCAN": -2.57, "PBEsol": -2.39, "RPBE": -2.22}, {"member": "Σ5 (001) twist boundary", "r²SCAN": -2.69, "PBEsol": -2.43, "RPBE": -2.34}], "agreement": {"margin": 0.05, "all methods": {"on_each_member's_sign": {"agree": 15, "disagree": 0}, "on_each_pair's_order": {"agree": 99, "disagree": 1, "too_close_to_tell": 5}}, "PBEsol against r²SCAN": {"on_each_member's_sign": {"agree": 15, "disagree": 0}, "on_each_pair's_order": {"agree": 99, "disagree": 1, "too_close_to_tell": 5}, "mean_difference": 0.176, "mean_absolute_difference_as_percent_of_the_mean_size": 7.4, "mean_absolute_difference_in_changes_between_members_as_percent_of_their_mean_size": 9.6}, "RPBE against r²SCAN": {"on_each_member's_sign": {"agree": 15, "disagree": 0}, "on_each_pair's_order": {"agree": 101, "disagree": 0, "too_close_to_tell": 4}, "mean_difference": 0.312, "mean_absolute_difference_as_percent_of_the_mean_size": 12.1, "mean_absolute_difference_in_changes_between_members_as_percent_of_their_mean_size": 9.7}}}, {"quantity": "activation energy of that mover's dilute flux in the easiest direction less the perfect crystal's, in eV (with the segregation energy counted)", "methods_and_checks": ["r²SCAN forms and saddles in the DFT code, from a learned potential's search, with the other methods as single points on those structures, scaled to their own lattices. They're at 0 K, with one defect in a small periodic cell. Each activation energy counts from the lowest state in its own cell, so a boundary that binds the mover can have a higher one than the crystal and still carry more. H, B, C, N and O were made to travel only as interstitials. This sort missed its lab check, of activation energies in metals. Differences between guests in one metal were off by 0.41 eV, or 148% of their measured size. Differences between metals' self-diffusion were off by 0.50 eV, or 54% of their measured size. Most guests' measurements are of the triple product, which includes segregation, and were compared with the route's top over the guest in the perfect crystal. The median of three of our higher-energy boundaries stood for a polycrystal. Each was taken in its easiest direction, though a real polycrystal needs the harder ones too."], "members": [{"member": "Σ3 (112)[1-10] symmetric tilt boundary", "r²SCAN": -0.86, "PBEsol": -0.68, "RPBE": -0.69}, {"member": "Σ3 (110) twist boundary", "r²SCAN": -1.09, "PBEsol": -0.84, "RPBE": -0.87}, {"member": "Σ5 (310)[001] symmetric tilt boundary", "r²SCAN": -3.69, "PBEsol": -3.62, "RPBE": -3.4}, {"member": "Σ13 (510)[001] symmetric tilt boundary", "r²SCAN": -3.67, "PBEsol": -3.28, "RPBE": -3.22}, {"member": "Σ7 (321)[-111] symmetric tilt boundary", "r²SCAN": -5.74, "PBEsol": -5.32, "RPBE": -5.15}, {"member": "Σ13 (431)[-111] symmetric tilt boundary", "r²SCAN": -4.88, "PBEsol": -4.42, "RPBE": -4.32}, {"member": "Σ11 (332)[1-10] symmetric tilt boundary", "r²SCAN": -3.73, "PBEsol": -3.36, "RPBE": -3.31}, {"member": "Σ3 (111)[1-10] symmetric tilt boundary", "r²SCAN": -4.47, "PBEsol": -4.04, "RPBE": -3.92}, {"member": "Σ11 (113)[1-10] symmetric tilt boundary", "r²SCAN": -5.22, "PBEsol": -4.79, "RPBE": -4.64}, {"member": "Σ9 (114)[1-10] symmetric tilt boundary", "r²SCAN": -4.86, "PBEsol": -4.47, "RPBE": -4.31}, {"member": "Σ19 (116)[1-10] symmetric tilt boundary", "r²SCAN": -5.88, "PBEsol": -5.45, "RPBE": -5.26}, {"member": "Σ17 (530)[001] symmetric tilt boundary", "note": "For Si as an interstitial, or on a site beside an interstitial W atom, at the boundary: at its highest point along [001] the two sides have sheared by 0.4 Å, which one defect couldn't do to a wide boundary, so that barrier may depend on the cell's width.", "r²SCAN": -4.38, "PBEsol": -3.98, "RPBE": -3.91}, {"member": "Σ5 (210)[001] symmetric tilt boundary", "r²SCAN": -4.02, "PBEsol": -3.63, "RPBE": -3.59}, {"member": "Σ9 (221)[1-10] symmetric tilt boundary", "note": "For Si in place of W, with one W vacancy, at the boundary: in this narrow cell it can travel through its periodic image, by a closed row of displaced atoms or by leaving a part of itself behind, which is no lone defect's route. Such forms, and the hops whose proposed paths do so, were set aside. For Si as an interstitial, or on a site beside an interstitial W atom, at the boundary: in this narrow cell it can travel through its periodic image, by a closed row of displaced atoms or by leaving a part of itself behind, which is no lone defect's route. Such forms, and the hops whose proposed paths do so, were set aside. ", "r²SCAN": -4.67, "PBEsol": -4.34, "RPBE": -4.18}, {"member": "Σ5 (001) twist boundary", "r²SCAN": -4.31, "PBEsol": -3.84, "RPBE": -3.8}], "agreement": {"margin": 0.05, "all methods": {"on_each_member's_sign": {"agree": 15, "disagree": 0}, "on_each_pair's_order": {"agree": 100, "disagree": 0, "too_close_to_tell": 5}}, "PBEsol against r²SCAN": {"on_each_member's_sign": {"agree": 15, "disagree": 0}, "on_each_pair's_order": {"agree": 101, "disagree": 0, "too_close_to_tell": 4}, "mean_difference": 0.361, "mean_absolute_difference_as_percent_of_the_mean_size": 8.8, "mean_absolute_difference_in_changes_between_members_as_percent_of_their_mean_size": 7.5}, "RPBE against r²SCAN": {"on_each_member's_sign": {"agree": 15, "disagree": 0}, "on_each_pair's_order": {"agree": 101, "disagree": 0, "too_close_to_tell": 4}, "mean_difference": 0.46, "mean_absolute_difference_as_percent_of_the_mean_size": 11.2, "mean_absolute_difference_in_changes_between_members_as_percent_of_their_mean_size": 9.9}}}]}